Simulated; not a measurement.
{"property": "nucleation of a metal on a surface: a small cluster, flat against heaped", "metal": "Re", "atoms": 3, "substrate": "β-Si₃N₄(10-10) with 4.5 NH₂ and 4.5 NH per nm²", "series": ["Re clusters on β-Si₃N₄(10-10) with 4.5 NH₂ and 4.5 NH per nm², by the number of atoms", "Clusters of 3 atoms on β-Si₃N₄(10-10) with 4.5 NH₂ and 4.5 NH per nm², by the metal", "Clusters of 3 Re atoms, by the substrate"], "slab": "The slab was cut from the bulk crystal, with six planes of Si. Its lowest layers are held at the bulk's places, and their cut bonds are capped with H. Its top was annealed with the learned potential PET-MAD-S 1.6, and r²SCAN+rVV10 then chose among several forms. Its cell has 120 atoms.", "method": "Plane-wave PAW DFT, with a dipole correction, a 2×2 k-mesh and 0.03 eV of Gaussian smearing, from which the energies are extrapolated to none. r²SCAN+rVV10 (cutoff 510 eV) chose the structures. PBEsol (510 eV) and rev-vdW-DF2 (510 eV) relaxed those again wherever they give a value, with no wider search. All are on r²SCAN+rVV10's lattice. In the DFT code each final energy had a search for lower electronic states with collinear spins, which doesn't try every magnetic order. There is no spin–orbit, zero-point or thermal term, and no vibrations were calculated. The free atom is in each method's lowest state, which needn't be the real atom's.", "search": "The learned potentials PET-MAD-S v1.6.0 and PET-OMat-S v1.0.0 (with D3) and a third one relaxed 390 random, grown and altered starts, and any that split or came within 4.3 Å of its periodic image was dropped. r²SCAN+rVV10 at 450 eV on a 1×1 k-mesh shifted off Γ began to relax 16 of their low structures, and went on with 7, of which 4 had the full settings. A potential also chose some of the relaxations' steps, but every structure here ends on DFT's own forces (at most 0.06 eV/Å, or 0.08 in the other relaxed methods).", "definitions": "A cluster is heaped if an atom sits on top of others, or stands over 1.2 Å above one and clearly further from the slab, so an upright one counts. Any other is called flat, and can be tilted, puckered or even three-dimensional. Either may be a saddle. One under which a bond of the slab has parted counts apart, as reacted. Reactions, alloying and defects weren't searched for. But for their difference, the energies are of the lower of flat and heaped, and a positive binding is a gain.", "known_errors": "This method missed our own marks against measurements. In r²SCAN+rVV10, dimers' binding on metals had a median error of 47% (0.09 eV; always guessing the measured median gives 34%), too strong in 6 of 14, with the right sign in 10 of 11 changes over 0.1 eV. Lone atoms' binding, nearly all on metals, had a median error of 26% (0.53 eV; always guessing the measured median gives 15%), too strong in 21 of 26, with the right sign in 48 of 62 changes over 0.1 eV. Whether the flat cluster of six is the lower gave the observed wetting in 50 of 59 pairs, and wrongly said 'wets' in 9 and 'does not wet' in 0, while guessing that metals alone are wetted gets 50. No nitride, silica or passivated face was among these. A search of twice the effort from another seed, on 25 random pairs of this sort, ended over 0.1 eV lower for 8 of 129 structures and as much higher for 1 (by at most 1.2 eV, or 11% of that one's binding against free atoms). It found 6 forms that the first hadn't, and missed 3. With a denser mesh (and a metal one layer thicker) or a wider sheet, the binding per atom of 12 clusters of four against free atoms moved by at most 0.09 eV (2%). Heaped less flat moved by at most 0.11 eV (10% of its mean size), but for one case whose new search missed the lowest heap, by 2.0 eV.", "doubts": ["Some of these results are doubtful; see the notes after them."], "note": "Its flat form's atoms differ in height by 1.0 Å, so that form isn't a level layer. Its heaped form reaches 0.9 Å deeper than the flat one, into the surface or a hollow of it, and so isn't a mound on top.", "energies_eV": {"heaped less flat, for the whole cluster (positive if flat is lower)": {"r²SCAN+rVV10": 0.02, "PBEsol": -0.23, "rev-vdW-DF2": -0.04}, "binding per atom, against lone adatoms": {"r²SCAN+rVV10": 2.72, "PBEsol": 3.61, "rev-vdW-DF2": 3.22}, "binding of the last atom, against a lone adatom": {"r²SCAN+rVV10": 4.14, "PBEsol": 5.09, "rev-vdW-DF2": 4.67}, "energy per atom over the bulk metal": {"r²SCAN+rVV10": 4.48, "PBEsol": 4.5, "rev-vdW-DF2": 4.28}, "binding per atom, against free atoms": {"r²SCAN+rVV10": 3.48, "PBEsol": 4.29, "rev-vdW-DF2": 3.8}}, "agreement_on_the_sign": {"heaped less flat, for the whole cluster (positive if flat is lower)": "too close to tell, as a value is within 0.05 eV of zero", "binding per atom, against lone adatoms": "all 3 methods agree"}, "reacted_over_the_lowest_intact_in_r²SCAN+rVV10_eV": -1.38, "structures_in_r²SCAN+rVV10": {"surface_cell_ang": [[11.56, 0.0], [-1.57, 11.45]], "flat": {"shape": "planar", "raised_atoms": 0, "distances_between_neighbours_ang": [2.18, 2.2, 2.74], "each_atom's_nearest_in_the_slab_ang": ["N 2.28", "N 2.24, H 2.55", "H 2.80, H 3.09"], "heights_over_the_clean_slab's_highest_atom_but_H_ang": [0.48, 0.63, 1.51], "largest_move_of_a_slab_atom_but_H_ang": 0.46, "bader_charge_e": 0.0, "atoms'_Hirshfeld_moments_muB": [1.4, 1.5, -0.2], "moment_of_the_cell_muB": 3.0, "highest_filled_and_lowest_empty_level_on_the_mesh_from_the_vacuum_eV": [-3.51, -2.45], "binding_within_the_cluster_lifted_off_and_frozen_eV": 6.56, "binding_of_that_frozen_cluster_to_the_slab_eV": 3.88, "distance_to_its_periodic_image_ang": 9.6, "atoms_from_its_middle_ang": ["Re 0.56 1.31 -0.39", "Re -1.29 -0.70 -0.24", "Re 0.72 -0.61 0.63"], "nearest_slab_atoms_ang": ["N -2.80 -2.25 -0.82", "N 1.87 3.12 -0.84", "H -1.41 0.94 -2.18", "H 0.47 -0.73 -2.15", "H -2.47 -3.13 -0.43", "H 3.23 0.81 -0.50", "H 1.36 3.92 -0.46", "H 2.74 2.98 -0.34", "H -3.73 -2.00 -0.46", "N 1.04 2.16 -3.28", "H -0.47 -3.67 -0.32", "Si -2.87 -2.35 -2.59", "H -4.55 -0.05 -0.35", "Si 2.10 3.34 -2.60", "N 0.56 -0.65 -3.17"]}, "heaped": {"shape": "planar", "raised_atoms": 1, "distances_between_neighbours_ang": [2.21, 2.26, 2.46], "each_atom's_nearest_in_the_slab_ang": ["H 2.22, N 2.25, N 2.36", "N 2.17, N 2.42", "H 3.09, H 3.42, H 3.53"], "heights_over_the_clean_slab's_highest_atom_but_H_ang": [-0.46, 0.56, 1.6], "largest_move_of_a_slab_atom_but_H_ang": 0.44, "bader_charge_e": 0.01, "atoms'_Hirshfeld_moments_muB": [0.1, 0.9, 0.0], "moment_of_the_cell_muB": 1.0, "highest_filled_and_lowest_empty_level_on_the_mesh_from_the_vacuum_eV": [-2.91, -2.05], "binding_within_the_cluster_lifted_off_and_frozen_eV": 6.66, "binding_of_that_frozen_cluster_to_the_slab_eV": 3.77, "distance_to_its_periodic_image_ang": 9.5, "atoms_from_its_middle_ang": ["Re 0.74 0.50 -1.03", "Re -1.38 -0.21 0.00", "Re 0.63 -0.30 1.03"], "nearest_slab_atoms_ang": ["N -1.88 -2.24 -0.59", "H -0.91 1.67 -1.94", "N 1.79 -0.45 -2.78", "N -0.44 1.43 -2.85", "N -3.74 -0.30 -0.52", "H 2.40 -1.07 -2.23", "H 2.35 2.50 -0.26", "H -1.18 -2.91 -0.24", "H -2.78 -2.61 -0.29", "H -4.13 -1.15 -0.10", "H -4.36 0.43 -0.16", "N 2.23 2.32 -2.99", "N -2.32 -0.67 -2.90", "H 0.75 -3.16 -0.12", "Si -1.70 -2.19 -2.35", "Si 2.83 0.78 -3.48", "Si 0.60 2.67 -3.46", "Si -3.88 -0.27 -2.29"]}, "reacted": {"shape": "planar", "distances_between_neighbours_ang": [2.24, 2.24, 2.67], "each_atom's_nearest_in_the_slab_ang": ["N 2.19", "N 2.28, H 2.54, N 2.56", "N 1.96"], "heights_over_the_clean_slab's_highest_atom_but_H_ang": [0.67, -0.46, 0.72], "slab_bonds_parted": {"N–Si": 1}, "largest_move_of_a_slab_atom_but_H_ang": 2.86, "bader_charge_e": 0.66, "atoms'_Hirshfeld_moments_muB": [0.1, 1.4, -0.6], "moment_of_the_cell_muB": 1.0, "highest_filled_and_lowest_empty_level_on_the_mesh_from_the_vacuum_eV": [-3.19, -2.3], "distance_to_its_periodic_image_ang": 9.5, "atoms_from_its_middle_ang": ["Re -0.67 0.92 0.36", "Re -0.73 -1.01 -0.77", "Re 1.40 0.08 0.41"], "nearest_slab_atoms_ang": ["N 2.26 -0.35 2.12", "N -0.82 3.02 -0.26", "N -2.16 -0.79 -2.53", "N 3.49 -0.85 -0.32", "Si 1.53 1.16 -1.76", "H -2.85 -0.28 -1.97", "N 0.02 -2.70 -2.54", "H -0.03 3.43 0.23", "H 1.79 -0.15 3.00", "H 3.26 -1.79 -0.02", "N 0.52 0.10 -2.87", "H 3.14 -0.80 2.31", "H 0.54 -3.24 -1.86", "H -1.68 3.52 0.03", "H 4.22 -0.49 0.29", "Si -1.11 0.45 -3.24", "Si 1.08 -1.48 -3.23", "Si -0.62 3.14 -2.01"]}}, "lone_adatom": {"binding_against_the_free_atom_eV": {"r²SCAN+rVV10": 0.76, "PBEsol": 0.67, "rev-vdW-DF2": 0.58}, "in_r²SCAN+rVV10": {"each_atom's_nearest_in_the_slab_ang": ["N 2.35, H 2.63, H 2.69"], "heights_over_the_clean_slab's_highest_atom_but_H_ang": [0.58], "largest_move_of_a_slab_atom_but_H_ang": 0.14, "bader_charge_e": -0.01, "atoms'_Hirshfeld_moments_muB": [4.7], "moment_of_the_cell_muB": 5.0, "highest_filled_and_lowest_empty_level_on_the_mesh_from_the_vacuum_eV": [-3.63, -1.92]}}, "free_atom's_unpaired_electrons": {"r²SCAN+rVV10": 5.0, "PBEsol": 5.0, "rev-vdW-DF2": 5.0, "HSE06+D3(BJ)": 5.0}, "bulk_metal_cohesive_energy_eV": {"r²SCAN+rVV10": 7.96, "PBEsol": 8.79, "rev-vdW-DF2": 8.08}, "clean_slab_in_r²SCAN+rVV10": {"band_edges_from_the_vacuum_on_a_2x2_mesh_through_Gamma_eV": [-4.8, -0.71]}, "other_runs": "Those of the lone adatom, the clean slab and the other references are in this pair's record of two atoms, and each smaller cluster's in its own.", "notes_on_the_results": {"doubts": ["Under the flat cluster of 2, a slab atom over 4.5 Å away moved by 1.0 Å, so its energy may include a change of the surface itself.", "Under the heaped cluster of 2, a slab atom over 4.5 Å away moved by 1.1 Å, so its energy may include a change of the surface itself.", "Under the flat cluster, a slab atom over 4.5 Å away moved by 1.2 Å, so its energy may include a change of the surface itself.", "Under the heaped cluster, a slab atom over 4.5 Å away moved by 1.2 Å, so its energy may include a change of the surface itself.", "With 3 Re a reacted structure lies lower in r²SCAN+rVV10, so the intact ones that the energies use are only metastable.", "The program questioned the state or energy of the lone adatom in HSE06+D3(BJ) (dispersion_reference_change), the flat cluster in PBEsol (reoriented_spins) and the flat cluster in rev-vdW-DF2 (reoriented_spins)."]}, "run_times": ["relaxations with a learned potential, and not DFT, 4 runs (123 atoms): 1 to 18 s each on one shared H100.", "search for a cluster's structures on the learned potential PET-MAD-S v1.6.0 (123 atoms): 1,516 s on 8 vCPUs (AMD EPYC).", "search for a cluster's structures on the learned potential PET-OMat-S v1.0.0 (123 atoms): 944 s on 8 vCPUs (AMD EPYC).", "r²SCAN+rVV10 points of a first look at a cluster, in the DFT code, 9 runs (123 atoms): 16 to 29 s each on one H100.", "r²SCAN+rVV10 points of a first look at a cluster (first steps chosen on PET-MAD-S v1.6.0, corrected to them), in the DFT code, 4 runs (123 atoms): 28 to 31 s each on one H100.", "r²SCAN+rVV10 points of a first look at a cluster (first steps chosen on PET-OMat-S v1.0.0, corrected to them), in the DFT code, 3 runs (123 atoms): 24 to 28 s each on one H100.", "r²SCAN+rVV10 points that relax a cluster, in the DFT code, 4 runs (123 atoms): 15 to 31 s each on one H100.", "r²SCAN+rVV10 points that relax a cluster (first steps chosen on PET-OMat-S v1.0.0, corrected to them), in the DFT code, 2 runs (123 atoms): 25 to 42 s each on one H100.", "r²SCAN+rVV10 points that relax a cluster (first steps chosen on PET-MAD-S v1.6.0, corrected to them), in the DFT code (123 atoms): 101 s on one H100.", "r²SCAN+rVV10 points that relax a cluster, with the search for lower states, in the DFT code, 2 runs (123 atoms): 40 to 49 s each on one H100.", "r²SCAN+rVV10 points that relax a cluster, with the search for lower states (first steps chosen on PET-OMat-S v1.0.0, corrected to them), in the DFT code (123 atoms): 27 s on one H100.", "r²SCAN+rVV10 points that relax a cluster, with the search for lower states (first steps chosen on PET-MAD-S v1.6.0, corrected to them), in the DFT code (123 atoms): 115 s on one H100.", "PBEsol points that relax a cluster, with the search for lower states, in the DFT code (123 atoms): 42 s on one H100.", "rev-vdW-DF2 points that relax a cluster, with the search for lower states, in the DFT code (123 atoms): 31 s on one H100.", "r²SCAN+rVV10 single points of a cluster lifted off its slab, with the search for lower states, in the DFT code, 2 runs (3 atoms): 14 to 20 s each on one H100.", "PBEsol points that relax a cluster, with the search for lower states (first steps chosen on PET-OMat-S v1.0.0, corrected to them), in the DFT code (123 atoms): 37 s on one H100.", "rev-vdW-DF2 points that relax a cluster, with the search for lower states (first steps chosen on PET-OMat-S v1.0.0, corrected to them), in the DFT code (123 atoms): 75 s on one H100."]}